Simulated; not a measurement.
{"formula": "Bi3TiSbO9", "space_group": "P2_1", "property": "band gap", "method": {"name": "HSE06, without phonons or spin–orbit coupling, but for the values that name the coupling", "program": "dft"}, "notes": ["The change that spin–orbit coupling makes to the gap is from HSE06 made self-consistent with it.", "Coordinates of k are in the reciprocal axes of the conventional cell."], "values": {"band_gap_eV": 4.33, "gap_type": "indirect", "valence_top_at": "zone-boundary point k = (0.5, 0.5, 0)", "conduction_bottom_at": "zone-boundary point k = (0, 0, 0.5)", "least_direct_gap_eV": 4.42, "least_direct_gap_at": "zone-boundary point k = (0.5, 0.5, 0)", "band_gap_with_spin_orbit_eV": 3.81, "least_direct_gap_with_spin_orbit_eV": 3.99}, "structure": {"cell": {"a": 5.4, "b": 5.434, "c": 12.973, "beta": 101.4}, "sites": [["Bi", "2a", 0.0239, 0, 0.1008], ["Bi", "2a", 0.2469, 0.9896, 0.492], ["Bi", "2a", 0.4333, 0.008, 0.8992], ["Ti", "2a", 0.1602, 0.4402, 0.3179], ["Sb", "2a", 0.333, 0.4313, 0.6692], ["O", "2a", 0.0296, 0.2045, 0.632], ["O", "2a", 0.0315, 0.4368, 0.1838], ["O", "2a", 0.0887, 0.7047, 0.6287], ["O", "2a", 0.2401, 0.2324, 0.9987], ["O", "2a", 0.2579, 0.7311, 0.9997], ["O", "2a", 0.3252, 0.4037, 0.5105], ["O", "2a", 0.349, 0.4328, 0.8182], ["O", "2a", 0.3604, 0.1274, 0.333], ["O", "2a", 0.4618, 0.6231, 0.3266]], "relaxed_in": "r²SCAN", "starting_structure": "a guess, made by putting other elements into another crystal's structure, and relaxing or resizing it with learned potentials"}, "ground_state": {"method": "r²SCAN", "program": "dft", "energy_above_hull_meV_per_atom": 5, "band_gap_eV": 3.4, "band_gap_with_spin_orbit_eV": 3.04, "magnetic_order": "none"}, "notes_on_the_results": {"on_the_method": {"known_error": "In our tests on 35 oxides of early transition metals to which it gave over 4 eV, HSE06's gap was always wider than the measured one, mostly an edge of absorption, by 1.0 eV on average."}}, "run_times": {"this_property": ["HSE06 single point with band energies, 2 runs (28 atoms): 60 s (12 k-points, bands at 4 k-points) and 1.8 min (18 k-points, bands at 11 k-points) on 16 vCPUs (AMD EPYC).", "HSE06+SOC single point with band energies (28 atoms, 12 k-points, bands at 4 k-points): 6.0 min on 32 vCPUs (AMD EPYC).", "Together these used 3.9 vCPU-hours."]}}